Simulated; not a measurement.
{"property": "migration barrier, by several methods", "host": "Ge", "host_structure": "diamond-cubic", "defect": "interstitial Hf", "charge": 2, "unpaired_electrons": 2, "definition": "The highest point of the lowest path that was found on which the guest can travel without end in at least one direction, counted from the defect's lowest form (a form is a relaxed local minimum), at a fixed charge and spin. As for diffusion in equilibrium, the path needn't pass through that form, though a guest that starts there has to get out of it first. The guest may take a host atom's site while that atom stays beside it (within 3.3 Å for the lowest form, unless the path has a lower one, and about 4.7 Å on the way, or 0.3 Å more in the larger cell). It leaves out the energy to form the defect, and any trapping at others. That path is r²SCAN's, for travel in all three dimensions. A rough first look in r²SCAN tried the charges +2, +1 and 0, and set aside +1 and 0, for which it had no lowest form that held its carriers. This one was taken as the only one left. It needn't be the stable one at a given Fermi level.", "in_every_method": "The structures are r²SCAN's, in fixed supercells on the host's r²SCAN lattice, and the other methods' values are at those. A method shares the doubts of those that it builds on. There is no zero-point, thermal or spin–orbit term, and the two functionals have no added dispersion term. The number of unpaired electrons is held. A charged cell has a uniform background, and no correction, which would nearly cancel in a barrier.", "check_against_measurements": "The measured barriers were of guests and vacancies, mostly in silicon, all under 2.1 eV, and none of a halogen. RPA+ and CCSD(T) came no nearer than r²SCAN. The search can miss a lower form or path, which no later method would mend, and a measured barrier can include trapping or be along a harder direction.", "methods": [{"method": "r²SCAN", "program": "dft", "how": "Plane-wave PAW DFT, on the host's r²SCAN lattice, with the supercell fixed and all atoms free. Forms were relaxed from many starts and joined by climbing-image elastic bands, in r²SCAN at 420 eV, in 64 sites with 2×2×2 k-points. The search then went on from its low forms and hops in 216 sites with one mean-value k-point. In all it took 64 relaxations and 20 bands in r²SCAN. r²SCAN's barrier is from single points on the deciding structures, at 520 eV with 2×2×2 k-points. Those runs were made earlier, and aren't among the times below.", "known_error": "It missed 20 measured barriers in covalent semiconductors by 0.11 eV on average (at worst 0.75 too low).", "barrier_eV": 1.54}, {"method": "HSE06", "program": "dft", "how": "r²SCAN's value, plus the change from r²SCAN to HSE06 in self-consistent single points, in 64 sites at 520 eV with 2×2×2 k-points.", "known_error": "It missed 20 measured barriers in covalent semiconductors by 0.14 eV on average (at worst 0.76 too low).", "barrier_eV": 1.67}, {"method": "RPA+ on r²SCAN's orbitals", "program": "dft", "how": "r²SCAN's value, plus the change from r²SCAN to exact exchange with random-phase correlation and a local short-range correction, evaluated once on r²SCAN's orbitals. That is for the whole cell of 64 sites at 500 eV, without the cores' correlation, at the one k-point (½, ½, 0).", "known_error": "It missed 19 measured barriers in covalent semiconductors by 0.11 eV on average (at worst 0.78 too low). Another k-point moved its change by up to 0.24 eV in a test with a small gap, and by 0.03 or less in four others.", "doubts": ["Some of these results are doubtful; see the notes after them."], "barrier_eV": 1.63, "each_run_with_its_scf": ["70.7 minutes on 60 vCPUs, with 34 GiB", "61.2 minutes on 60 vCPUs, with 34 GiB"], "notes_on_the_results": {"doubts": ["r²SCAN's gap at that k-point is only 0.32 eV in one structure, and the RPA is unsure at small gaps."]}}, {"method": "RPA+ on HSE06's orbitals", "program": "dft", "how": "HSE06's value, plus the change from HSE06 to exact exchange with random-phase correlation and a local short-range correction, evaluated once on HSE06's orbitals. That is for the whole cell of 64 sites at 500 eV, without the cores' correlation, at the one k-point (½, ½, 0).", "known_error": "It missed 20 measured barriers in covalent semiconductors by 0.11 eV on average (at worst 0.77 too low). Other k-points moved its change by up to 0.05 eV in five hops in Si and Ge.", "doubts": ["Some of these results are doubtful; see the notes after them."], "barrier_eV": 1.65, "each_run_with_its_scf": ["73.9 minutes on 60 vCPUs, with 49 GiB", "88.4 minutes on 60 vCPUs, with 50 GiB"], "notes_on_the_results": {"doubts": ["The program warned of gap_may_close, as given below."]}}, {"method": "CCSD(T) embedded in RPA+", "program": "dft", "how": "The value in RPA+ on HSE06's orbitals, plus the change when coupled cluster with singles, doubles and perturbative triples replaces it for a region around the defect, in the same cell and at the same k-point. It keeps about 8 to 11 virtual natural orbitals for each occupied one, with an MP2 correction for more. The rest of the crystal stays in RPA+.", "known_error": "It missed 20 measured barriers in covalent semiconductors by 0.11 eV on average (at worst 0.73 too low). A larger region or more virtual orbitals moved it by up to 0.03 eV in five simple closed-shell hops.", "why_null": "It wasn't run, since a region of whole shells, with all the nearest neighbours of the atoms that change, would have over about 33 occupied orbitals, the limit that was set for these machines' memory.", "barrier_eV": null}], "warnings_in_those_runs": {"gap_may_close": "In an SCF for embedding: The band gap may be spurious or overestimated because this calculation uses exact exchange with too few k-points."}, "structures": {"about": "r²SCAN's places in the smaller cell, in Å, of the atoms near the change, at the minimum and then at the saddle, where like atoms are paired by nearness. The saddle needn't lie beside the minimum, so the arrows needn't show a single hop, and an atom's periodic image may be nearer to the guest than the place that is shown.", "unit_cell_ang": [[5.675, 0.0, 0.0], [0.0, 5.675, 0.0], [0.0, 0.0, 5.675]], "supercell_ang": [[0.0, -11.35, 0.0], [-11.35, 0.0, 0.0], [0.0, 0.0, -11.35]], "atoms": ["Hf 0.00 0.00 0.00 → 0.67 0.71 -0.71", "Ge -1.55 1.47 -1.48 → -1.69 1.48 -1.50", "Ge -1.55 -1.48 1.47 → -1.40 -1.36 1.36", "Ge 2.82 0.00 0.00 → 3.02 -0.07 0.08", "Ge -0.02 2.93 0.03 → -0.10 3.08 0.12", "Ge 1.43 -1.57 -1.56 → 1.44 -1.66 -1.54", "Ge -0.02 -0.03 -2.94 → -0.10 -0.12 -3.09", "Ge 1.44 1.56 1.57 → 1.45 1.54 1.67", "Ge -0.02 0.02 2.93 → -0.04 0.01 2.88", "Ge -0.02 -2.95 -0.03 → -0.04 -2.88 -0.01", "Ge -3.00 0.00 0.00 → -2.93 0.00 0.00"]}, "run_times": ["r²SCAN single point, in the DFT code, 2 runs (65 atoms): 63 to 100 s each on 16 vCPUs (AMD EPYC).", "HSE06 single point, in the DFT code, 2 runs (65 atoms): 562 to 1,087 s each on 16 vCPUs (AMD EPYC).", "RPA+ single point on r²SCAN's orbitals, in the DFT code, 2 runs (65 atoms): 3,675 to 4,245 s each on 60 vCPUs (Intel Xeon).", "RPA+ single point on HSE06's orbitals, in the DFT code, 2 runs (65 atoms): 4,436 to 5,304 s each on 60 vCPUs (Intel Xeon)."]}